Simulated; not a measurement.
{"formula": "Ba4Au9Al13", "space_group": "P-6m2", "property": "Bader charges", "method": {"name": "r²SCAN, with Bader's analysis of the density", "program": "our DFT code", "known_error": "In our tests on over 100 crystals, our DFT code's and VASP's mean charges of an element differed by 0.01 e in the median, and by about 0.3 e at most, in perchlorates, where our DFT code's match a calculation with all the electrons."}, "notes": ["Sites are numbered by element in the order of the structure's list, and are given only where an element's atoms differ by 0.05 e or more.", "A Bader charge is not an oxidation state: in a salt it's usually smaller, and in an alloy it also counts how the atoms share the space.", "Our own script averages the atoms' charges, and gives any maximum of the density on a bond between two like atoms of a non-metal or metalloid to those atoms.", "Electrons between the atoms, as in an electride, count as an atom's unless the density has a maximum there.", "The values leave out spin–orbit coupling."], "structure": {"cell": {"a": 11.964, "c": 4.393}, "sites": [["Ba", "1a", 0, 0, 0], ["Ba", "3k", 0.463, 0.537, 0.5], ["Au", "3j", 0.2042, 0.7958, 0], ["Au", "3j", 0.5839, 0.4161, 0], ["Au", "3k", 0.8701, 0.1299, 0.5], ["Al", "1c", "1/3", "2/3", 0], ["Al", "3k", 0.1332, 0.8668, 0.5], ["Al", "3k", 0.7459, 0.2541, 0.5], ["Al", "6l", 0.3236, 0.0468, 0]], "relaxed_in": "r²SCAN", "starting_structure": "a guess, made by putting other elements into a known structure and scaling its cell"}, "values": {"mean_charges_e": {"Ba": 1.22, "Au": -2.59, "Al": 1.42}, "charges_of_unlike_sites_e": {"Au1": -2.67, "Au2": -2.01, "Au3": -3.1, "Al1": 0.92, "Al2": 1.4, "Al3": 1.41, "Al4": 1.52}, "mean_basin_volumes_Å3": {"Ba": 24.9, "Au": 33.7, "Al": 10.9}}, "ground_state": {"method": "r²SCAN", "program": "our DFT code", "energy_above_hull_meV_per_atom": 19, "magnetic_order": "none"}, "run_times": {"this_property": ["Our DFT code, r²SCAN single point with Bader charges (26 atoms, 275 k-points): 46 s on 16 vCPUs (Intel Xeon)."]}}